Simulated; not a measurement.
{"series": "Ordered monolayers: R–COOH → RCOO* + ½ H₂; bare Cu(110); 4.46 molecules per nm²", "what_changes": "the tail", "about": "These values are gathered from the members' own records, and the series may have further members that aren't given here. A pair of members is compared in the methods that have both. The methods disagree on it if two put it in opposite orders, each by more than any stated margin, and it's otherwise too close to tell if one is within that margin. Signs are counted likewise. A percentage is null where the mean size is within the margin. Agreement between methods doesn't show that they're right.", "quantities": [{"quantity": "the energy of the equation, per molecule, in eV", "methods_and_checks": ["Plane-wave PAW DFT in VASP 6.6.1, at 0 K with no vibrations. rev-vdW-DF2 relaxed the structures, and r²SCAN+rVV10, optB88-vdW and BEEF-vdW are single points on those. This slab is thin: in single points with six more planes, two layers bound about 0.05 eV (2 to 5%) more weakly, and their changes of work function were up to 0.1 eV more negative, which is a third of the smaller. These calculations missed our marks against measured monolayers, as their changes of work function are off by 69 to 87%, mostly too negative, and their energies are unchecked. A second, harder search of 55 random layers found a packing over 0.1 eV lower for 3 of them, by up to 0.3 eV (16%). It moved their changes of work function, which depend strongly on the packing, by about 0.14 eV (12%) on average, and by up to 1.6 eV."], "members": [{"member": "R = butyl", "rev-vdW-DF2": -1.43, "r²SCAN+rVV10": -1.7, "optB88-vdW": -1.65, "BEEF-vdW": -1.2}, {"member": "R = phenyl", "rev-vdW-DF2": -1.48, "r²SCAN+rVV10": -1.81, "optB88-vdW": -1.71, "BEEF-vdW": -1.16}, {"member": "R = octyl", "rev-vdW-DF2": -1.75, "r²SCAN+rVV10": -2.02, "optB88-vdW": -2.1, "BEEF-vdW": -1.5}, {"member": "R = dodecyl", "rev-vdW-DF2": -2.09, "r²SCAN+rVV10": -2.39, "optB88-vdW": -2.58, "BEEF-vdW": -1.7}, {"member": "R = octadecyl", "rev-vdW-DF2": -2.64, "r²SCAN+rVV10": -2.9, "optB88-vdW": -3.36, "BEEF-vdW": -2.18}], "agreement": {"margin": 0.1, "all methods": {"on_each_member's_sign": {"agree": 5, "disagree": 0}, "on_each_pair's_order": {"agree": 9, "disagree": 0, "too_close_to_tell": 1}}, "r²SCAN+rVV10 against rev-vdW-DF2": {"on_each_member's_sign": {"agree": 5, "disagree": 0}, "on_each_pair's_order": {"agree": 9, "disagree": 0, "too_close_to_tell": 1}, "mean_difference": -0.286, "mean_absolute_difference_as_percent_of_the_mean_size": 15.2, "mean_absolute_difference_in_changes_between_members_as_percent_of_their_mean_size": 5.6}, "optB88-vdW against rev-vdW-DF2": {"on_each_member's_sign": {"agree": 5, "disagree": 0}, "on_each_pair's_order": {"agree": 9, "disagree": 0, "too_close_to_tell": 1}, "mean_difference": -0.402, "mean_absolute_difference_as_percent_of_the_mean_size": 21.4, "mean_absolute_difference_in_changes_between_members_as_percent_of_their_mean_size": 41.6}, "BEEF-vdW against rev-vdW-DF2": {"on_each_member's_sign": {"agree": 5, "disagree": 0}, "on_each_pair's_order": {"agree": 9, "disagree": 0, "too_close_to_tell": 1}, "mean_difference": 0.33, "mean_absolute_difference_as_percent_of_the_mean_size": 17.6, "mean_absolute_difference_in_changes_between_members_as_percent_of_their_mean_size": 19.8}}}, {"quantity": "the change of work function, in eV", "methods_and_checks": ["Plane-wave PAW DFT in VASP 6.6.1, at 0 K with no vibrations. rev-vdW-DF2 relaxed the structures, and r²SCAN+rVV10, optB88-vdW and BEEF-vdW are single points on those. This slab is thin: in single points with six more planes, two layers bound about 0.05 eV (2 to 5%) more weakly, and their changes of work function were up to 0.1 eV more negative, which is a third of the smaller. These calculations missed our marks against measured monolayers, as their changes of work function are off by 69 to 87%, mostly too negative, and their energies are unchecked. A second, harder search of 55 random layers found a packing over 0.1 eV lower for 3 of them, by up to 0.3 eV (16%). It moved their changes of work function, which depend strongly on the packing, by about 0.14 eV (12%) on average, and by up to 1.6 eV."], "members": [{"member": "R = butyl", "rev-vdW-DF2": -0.35, "r²SCAN+rVV10": -0.3, "optB88-vdW": -0.31, "BEEF-vdW": -0.15}, {"member": "R = phenyl", "rev-vdW-DF2": -0.52, "r²SCAN+rVV10": -0.49, "optB88-vdW": -0.5, "BEEF-vdW": -0.35}, {"member": "R = octyl", "rev-vdW-DF2": -0.34, "r²SCAN+rVV10": -0.3, "optB88-vdW": -0.3, "BEEF-vdW": -0.13}, {"member": "R = dodecyl", "rev-vdW-DF2": -0.48, "r²SCAN+rVV10": -0.44, "optB88-vdW": -0.47, "BEEF-vdW": -0.3}, {"member": "R = octadecyl", "rev-vdW-DF2": -0.35, "r²SCAN+rVV10": -0.3, "optB88-vdW": -0.32, "BEEF-vdW": -0.16}], "agreement": {"margin": 0.3, "all methods": {"on_each_member's_sign": {"agree": 1, "disagree": 0, "too_close_to_tell": 4}, "on_each_pair's_order": {"agree": 0, "disagree": 0, "too_close_to_tell": 10}}, "r²SCAN+rVV10 against rev-vdW-DF2": {"on_each_member's_sign": {"agree": 2, "disagree": 0, "too_close_to_tell": 3}, "on_each_pair's_order": {"agree": 0, "disagree": 0, "too_close_to_tell": 10}, "mean_difference": 0.042, "mean_absolute_difference_as_percent_of_the_mean_size": 10.3, "mean_absolute_difference_in_changes_between_members_as_percent_of_their_mean_size": null}, "optB88-vdW against rev-vdW-DF2": {"on_each_member's_sign": {"agree": 4, "disagree": 0, "too_close_to_tell": 1}, "on_each_pair's_order": {"agree": 0, "disagree": 0, "too_close_to_tell": 10}, "mean_difference": 0.028, "mean_absolute_difference_as_percent_of_the_mean_size": 6.9, "mean_absolute_difference_in_changes_between_members_as_percent_of_their_mean_size": null}, "BEEF-vdW against rev-vdW-DF2": {"on_each_member's_sign": {"agree": 1, "disagree": 0, "too_close_to_tell": 4}, "on_each_pair's_order": {"agree": 0, "disagree": 0, "too_close_to_tell": 10}, "mean_difference": 0.19, "mean_absolute_difference_as_percent_of_the_mean_size": 46.6, "mean_absolute_difference_in_changes_between_members_as_percent_of_their_mean_size": null}}}]}